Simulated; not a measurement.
{"formula": "Cs2CrTe3O12", "space_group": "R-3m", "property": "effective masses", "method": {"name": "r²SCAN without spin–orbit coupling or phonons, as the bare bands' conductivity masses, averaged over each edge's carriers at 300 K", "program": "The DFT code and BoltzTraP2 26.3.1", "known_error": "We have no test on magnets or on bands as narrow as its holes', whose masses depend strongly on the functional, and whose real carriers often hop as small polarons."}, "notes": ["A carrier's mass is the harmonic mean over directions.", "The distance to the next band is the least at one k-point, among the states within 0.1 eV of the edge.", "The masses are averaged over magnetic domains.", "The moments are held in their order, which a real crystal may have lost at 300 K. Another order, even of nearly the same energy, can halve or double a heavy mass.", "The remaining notes are on the crystal's structure and ground state.", "r²SCAN can choose the wrong magnetic order, or give one to a crystal that really has none."], "caution": "Some of these results are doubtful; see the notes after them.", "structure": {"cell": {"a": 7.207, "c": 17.225}, "sites": [["Cs", "6c", 0, 0, 0.3708], ["Cr", "3a", 0, 0, 0], ["Te", "9d", 0.5, 0, 0.5], ["O", "18h", 0.127, 0.873, 0.9386], ["O", "18h", 0.1303, 0.8697, 0.1933]], "relaxed_in": "r²SCAN", "starting_structure": "a guess, made by putting other elements into another crystal's structure, and relaxing or resizing it with learned potentials"}, "values": {"electron_mass_mₑ": 1.9, "electron_masses_by_direction_mₑ": {"in the ab plane": 3.4, "along c": 1.0}, "electron_density_of_states_mass_mₑ": 2.2, "effective_density_of_conduction_states_at_300_K_per_cm3": 8.3e+19, "distance_to_the_next_conduction_band_of_its_spin_eV": 1.33, "hole_mass_mₑ": 4.7, "hole_masses_by_direction_mₑ": {"in the ab plane": 5.3, "along c": 3.9}, "hole_density_of_states_mass_mₑ": 4.6, "effective_density_of_valence_states_at_300_K_per_cm3": 2.4e+20, "distance_to_the_next_valence_band_of_its_spin_eV": 0.17}, "ground_state": {"method": "r²SCAN", "program": "dft", "energy_above_hull_meV_per_atom": 0, "magnetic_order": "antiferromagnetic"}, "notes_on_the_results": {"notes": ["The gap of these bands, 0.41 eV, is well under HSE06's, 2.28, but HSE06 can overstate the gaps of such compounds, so either may be the nearer.", "The real crystal may be a metal, without these band edges.", "The magnetic cell is twice as large as the crystal's primitive cell. That folds the bands, so the next band can be the same one, brought from another wavevector.", "The remaining notes are on the crystal's structure and ground state.", "In its magnetic order, a distortion strains the crystal by up to 0.4% and shifts atoms by up to 0.03 Å, which is averaged out in the structure that is given.", "Without a U, the gap in r²SCAN of a compound with moments on an open d shell can be several times too narrow."]}, "run_times": {"this_property": ["r²SCAN single point with band energies, 5 runs (36 atoms, 81 k-points, spin-polarised): from 65 s (bands at 233 k-points) to 6.0 min (bands at 320 k-points) on 16 vCPUs, summing to 15 min.", "BoltzTraP2, band interpolation and Boltzmann transport (36 atoms, 6 bands, 372 irreducible k-points): 3 s on 4 vCPUs (AMD EPYC).", "Together these used 4.0 vCPU-hours."]}}